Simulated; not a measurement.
{"conductor": "Zn (hcp)", "grain_boundary": "asymmetric 69° boundary (4 -3 -1 2)/(-5 -2 7 9)", "method": "A search on learned potentials, whose proposals DFT was to relax.", "no_result": "In no trial of the search, on learned potentials, did the boundary stay in place between two sound grains. So DFT had no structure to relax. This is a failure of the search, and says nothing of the real boundary.", "run_times": ["r²SCAN relaxation of the bulk, in the DFT code (2 atoms): 10 s on 16 vCPUs (AMD EPYC).", "r²SCAN relaxation of the two strained crystals, in the DFT code (2 atoms): 17 s on one H200.", "search for the boundary's low forms, on the learned potentials NEP89, PET-MAD-XS and PET-MAD, 2 runs: 2,232 to 2,916 s each on 32 vCPUs (AMD EPYC, Intel Xeon)."]}